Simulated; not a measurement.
{"formula": "MgTi2Al2", "space_group": "P4/mbm", "property": "orbital make-up of the electronic states", "method": {"name": "r²SCAN, with Löwdin's projections of the states", "program": "our DFT code", "known_error": "In our tests on 61 crystals, our DFT code and VASP agreed within 0.05 eV on a centre and 1 point on a share nine times in ten, but another choice of orbitals often changes a share by 10 to 60% of itself, and typically moves a centre by 0.1 eV, or by 0.3 for an early metal's d and 0.7 for a metal's p."}, "notes": ["Our DFT code projects the states on free atoms' orbitals, made orthogonal by Löwdin's method, and our own script averages over energy, so counts and shares are approximate.", "A shell's centre is the mean energy of the middle 80% of its filled states, over all its element's atoms, and its marks are the means around their 10% and 90% points. Its count includes its share of the bonds, so a formally empty shell has one too.", "Energies are from the Fermi level, and states are counted down to −17 eV. A shell may have gaps between its marks, so its centre is a mean and needn't be a level. Weight in a distant band can pull a mark far out, and the centre too.", "Densities of states are of both spins, and are converged to about 5%, except beside narrow peaks and in dips. Those at the Fermi level are averaged over about 0.1 eV, so beside a steep edge they take in its tail.", "The rest of the states lies in shells that aren't named, such as most elements' outer s, or in no orbital, as between the atoms. Most metals' empty p shells aren't projected on, so their neighbours' counts and shares take in part of that weight."], "caution": "The crystal's structure or ground state is in some doubt; see the notes after the results.", "values": {"filled_shells": {"Ti 3d": {"electrons_per_atom": 3.1, "centre_eV": -1.37, "lower_mark_eV": -3.8, "upper_mark_eV": -0.3}, "Al 3p": {"electrons_per_atom": 2.6, "centre_eV": -2.74, "lower_mark_eV": -5.8, "upper_mark_eV": -0.9}}, "states_at_the_fermi_level_per_eV_per_atom": 0.86, "mean_states_per_eV_per_atom_in_ranges_from_the_fermi_level": {"−1.5 to 0 eV": 0.72, "−0.3 to 0 eV": 0.61, "0 to 0.3 eV": 1.02, "0 to 1.5 eV": 0.89}, "shares_at_the_fermi_level_percent": {"Ti 3d": 78, "Al 3p": 14, "the rest": 9}, "states_at_the_fermi_level_per_eV_per_atom_of_its_element": {"Ti 3d": 1.67, "Al 3p": 0.29}}, "structure": {"cell": {"a": 7.429, "c": 3.195}, "sites": [["Mg", "2a", 0, 0, 0], ["Ti", "4h", 0.1737, 0.6737, 0.5], ["Al", "4g", 0.377, 0.877, 0]], "relaxed_in": "r²SCAN", "starting_structure": "a guess, made by putting other elements into a structure that a learned potential had relaxed, and scaling its cell"}, "ground_state": {"method": "r²SCAN", "program": "our DFT code", "energy_above_hull_meV_per_atom": 158, "magnetic_order": "antiferromagnetic", "kind_of_order_is_decided_in_this_method": false}, "notes_on_the_results": {"notes": ["Within 1.5 eV of the Fermi level the density of states, per eV and atom and averaged over about 0.1 eV, is highest (1.36) at +1.40 eV. Within 1.5 eV of the Fermi level it is lowest (0.37) at −0.35 eV.", "The remaining notes are on the crystal's structure and ground state.", "The crystal's relaxation moved far from the starting structure.", "The magnetic order is undecided, since the lowest states are too close to rank with confidence. DFT often gives a metal weak moments that the real one lacks, so this one's may not be real."]}, "run_times": {"this_property": ["Our DFT code, r²SCAN single point with density of states (20 atoms, 150 k-points, 891-point k-mesh for the density of states, spin-polarised): 20 s on 16 vCPUs (AMD EPYC)."]}}